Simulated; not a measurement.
{"formula": "SrLa2Sn2", "space_group": "P4/mbm", "property": "orbital make-up of the electronic states", "method": {"name": "r²SCAN, with Löwdin's projections of the states", "program": "our DFT code", "known_error": "In our tests on 61 crystals, our DFT code and VASP agreed within 0.05 eV on a centre and 1 point on a share nine times in ten, but another choice of orbitals often changes a share by 10 to 60% of itself, and typically moves a centre by 0.1 eV, or by 0.3 for an early metal's d and 0.7 for a metal's p."}, "notes": ["Our DFT code projects the states on free atoms' orbitals, made orthogonal by Löwdin's method, and our own script averages over energy, so counts and shares are approximate.", "A shell's centre is the mean energy of the middle 80% of its filled states, over all its element's atoms, and its marks are the means around their 10% and 90% points. Its count includes its share of the bonds, so a formally empty shell has one too.", "Energies are from the Fermi level, and states are counted down to −12 eV, or −17 for La 5d, Sn 5s and Sn 5p. A shell may have gaps between its marks, so its centre is a mean and needn't be a level. Weight in a distant band can pull a mark far out, and the centre too.", "Densities of states are of both spins, and are converged to about 5%, except beside narrow peaks and in dips. Those at the Fermi level are averaged over about 0.1 eV, so beside a steep edge they take in its tail.", "The rest of the states lies in shells that aren't named, such as most elements' outer s, or in no orbital, as between the atoms. Most metals' empty p shells aren't projected on, so their neighbours' counts and shares take in part of that weight.", "The empty d shell of Sr is projected on for the shares, and not for the counts.", "The d shells of Sr and La are wide enough to take in part of the neighbours' states, so their weight in the filled states and at the Fermi level can be too high.", "The f shell of La is empty in the free atom, so its count is mixed in from other states, and its weight in the filled states and at the Fermi level depends much on the projection.", "These states are calculated without spin–orbit coupling, which would split Sn 5p."], "structure": {"cell": {"a": 8.503, "c": 4.755}, "sites": [["Sr", "2a", 0, 0, 0], ["La", "4h", 0.1752, 0.6752, 0.5], ["Sn", "4g", 0.3799, 0.8799, 0]], "relaxed_in": "r²SCAN", "starting_structure": "a guess, made by putting other elements into a known structure and scaling its cell"}, "values": {"filled_shells": {"La 5d": {"electrons_per_atom": 2.2, "centre_eV": -1.37, "lower_mark_eV": -5.0, "upper_mark_eV": -0.2}, "La 4f": {"electrons_per_atom": 0.1, "centre_eV": -1.1, "lower_mark_eV": -3.5, "upper_mark_eV": -0.2}, "Sn 5s": {"electrons_per_atom": 1.4, "centre_eV": -7.14, "lower_mark_eV": -8.3, "upper_mark_eV": -5.4}, "Sn 5p": {"electrons_per_atom": 3.2, "centre_eV": -1.8, "lower_mark_eV": -3.5, "upper_mark_eV": -0.8}}, "states_at_the_fermi_level_per_eV_per_atom": 0.44, "mean_states_per_eV_per_atom_in_ranges_from_the_fermi_level": {"−1.5 to 0 eV": 0.81, "−0.3 to 0 eV": 0.68, "0 to 0.3 eV": 0.52, "0 to 1.5 eV": 1.0}, "shares_at_the_fermi_level_percent": {"La 5d": 59, "Sr 4d": 13, "Sn 5p": 13, "La 4f": 5, "Sn 5s": 1, "the rest": 9}, "states_at_the_fermi_level_per_eV_per_atom_of_its_element": {"Sr 4d": 0.29, "La 5d": 0.66, "La 4f": 0.054, "Sn 5s": 0.009, "Sn 5p": 0.14}}, "ground_state": {"method": "r²SCAN", "program": "our DFT code", "energy_above_hull_meV_per_atom": 64, "magnetic_order": "none"}, "notes_on_the_results": {"notes": ["Within 1.5 eV of the Fermi level the density of states, per eV and atom and averaged over about 0.1 eV, is highest (2.92) at the upper end of that range. Within 1.5 eV of the Fermi level it is lowest (0.44) at the Fermi level."]}, "run_times": {"this_property": ["Our DFT code, r²SCAN single point with density of states, 2 runs (10 atoms, 128 k-points, 896-point k-mesh for the density of states): 25 to 28 s each on 16 vCPUs (AMD EPYC).", "Of these, the runs added for the analysis of the shells (methods run: r²SCAN) used 6.7 vCPU-minutes.", "Of these, the runs added for the analysis of the Fermi level (methods run: r²SCAN) used 7.5 vCPU-minutes.", "A calculation may also rest on runs that weren't added for it."]}}